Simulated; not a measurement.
{"material": "amorphous Si₆₅Y₂₂La₁₃ oxide", "family": "silicate, aluminate and oxynitride glasses", "design": {"Al": 0, "Mg": 0, "Sr": 0, "La": 13, "Y": 22, "Sc": 0, "Ta": 0, "Ti": 0, "nitrogen": 0}, "nominal_atomic_percent": {"Si": 23.01, "Y": 7.79, "La": 4.6, "O": 64.6}, "method": "One small cell of this glass, which a learned potential quenched from the melt. r²SCAN in the DFT code relaxed the atoms without spin, in a cell whose volume the potential had set, and HSE06 was run on the result. A gap lies between a cell's highest filled and lowest empty levels at Γ, so tail and defect states count. The formation energy is from the elements' crystals and O₂ and N₂ molecules, with no correction. The quench is many orders of magnitude faster than any real melt's, and the glass has no hydrogen or pores, so a deposited film may be denser or lighter. This composition may crystallise or unmix when it is really melted.", "check_against_measurements": "None of these values has been checked against measurements.", "atoms_in_the_cell": {"La": 4, "O": 51, "Si": 18, "Y": 6}, "shows_crystalline_order": false, "formation_energy_ev_per_atom": -3.225, "r2scan_gap_ev": 4.788, "hse06_gap_ev": 6.131, "relaxation": {"converged": true, "steps": 10, "energy_change_ev": -0.139, "largest_force_left_ev_per_angstrom": 0.017}, "structure_from_the_learned_potential": {"cubic_cell_side_angstrom": 10.46, "positions_angstrom": {"La": [[0.931, 0.189, 6.656], [5.15, 4.861, 5.673], [6.666, 9.844, 10.312], [6.16, 9.92, 6.302]], "O": [[4.014, 0.984, 6.65], [5.49, 6.163, 7.546], [9.875, 4.894, 3.791], [3.876, 1.887, 1.774], [0.106, 2.455, 0.455], [2.121, 0.126, 0.499], [8.737, 0.527, 0.493], [1.599, 6.156, 7.987], [4.615, 0.664, 9.902], [6.344, 1.502, 2.724], [5.705, 3.399, 9.946], [8.032, 3.239, 0.942], [10.049, 8.372, 1.45], [1.12, 8.875, 8.202], [3.216, 4.033, 7.266], [1.264, 6.631, 4.075], [8.971, 1.847, 2.754], [2.793, 2.774, 9.933], [6.126, 2.81, 6.807], [8.377, 8.112, 3.939], [0.834, 3.706, 8.525], [9.747, 6.73, 5.796], [7.698, 4.814, 6.412], [3.015, 5.91, 2.383], [7.531, 3.023, 4.534], [4.535, 6.215, 10.089], [0.938, 4.677, 5.999], [8.61, 8.022, 9.793], [3.505, 7.875, 8.321], [2.009, 1.346, 4.968], [8.141, 2.619, 9.09], [6.029, 8.196, 8.838], [7.302, 7.981, 1.622], [5.401, 3.966, 2.4], [7.824, 8.292, 6.475], [10.113, 9.366, 5.497], [1.536, 4.646, 0.534], [7.3, 0.363, 8.143], [9.952, 0.671, 8.467], [4.268, 10.433, 4.338], [4.391, 2.519, 4.334], [9.083, 6.027, 1.343], [1.551, 7.541, 10.283], [5.752, 8.6, 3.653], [4.496, 9.872, 1.659], [8.76, 2.186, 6.689], [3.776, 6.422, 4.984], [6.692, 6.134, 3.578], [7.663, 5.19, 9.564], [3.075, 8.351, 3.304], [7.529, 0.385, 4.776]], "Si": [[1.258, 3.331, 10.088], [1.951, 7.566, 8.715], [7.295, 3.7, 9.943], [8.757, 7.552, 0.882], [9.132, 1.964, 1.095], [3.581, 1.274, 5.096], [4.355, 9.302, 3.175], [3.627, 0.574, 0.744], [4.844, 7.052, 8.764], [2.881, 6.775, 3.735], [5.022, 2.465, 2.789], [7.661, 1.555, 3.722], [0.2, 5.671, 4.942], [8.558, 1.404, 8.138], [1.706, 4.627, 7.445], [7.017, 7.654, 3.233], [9.064, 8.181, 5.412], [7.593, 3.23, 6.218]], "Y": [[7.706, 6.58, 7.959], [3.915, 4.556, 0.772], [0.289, 9.674, 10.216], [4.424, 2.389, 8.404], [0.878, 6.416, 1.592], [8.018, 4.616, 2.784]]}}, "structure_relaxed_by_dft": {"cubic_cell_side_angstrom": 10.46, "positions_angstrom": {"La": [[0.78, 0.264, 6.565], [5.166, 4.855, 5.598], [6.638, 9.802, 10.347], [6.162, 9.902, 6.326]], "O": [[4.081, 0.958, 6.669], [5.525, 6.174, 7.482], [9.864, 4.843, 3.867], [3.875, 1.874, 1.81], [0.081, 2.481, 0.439], [2.128, 0.142, 0.526], [8.707, 0.547, 0.498], [1.605, 6.18, 8.011], [4.626, 0.658, 9.941], [6.35, 1.515, 2.733], [5.679, 3.41, 9.979], [8.007, 3.245, 0.945], [10.051, 8.379, 1.408], [1.135, 8.933, 8.13], [3.239, 4.05, 7.298], [1.247, 6.607, 4.031], [8.966, 1.874, 2.763], [2.777, 2.788, 9.948], [6.127, 2.815, 6.832], [8.388, 8.064, 3.906], [0.843, 3.72, 8.517], [9.775, 6.732, 5.8], [7.763, 4.782, 6.476], [3.039, 5.943, 2.365], [7.515, 3.022, 4.563], [4.483, 6.18, 9.986], [0.997, 4.695, 5.999], [8.596, 7.986, 9.791], [3.523, 7.899, 8.23], [2.05, 1.338, 5.005], [8.107, 2.675, 9.048], [6.022, 8.182, 8.827], [7.297, 7.957, 1.607], [5.365, 3.969, 2.451], [7.835, 8.269, 6.45], [10.116, 9.335, 5.383], [1.517, 4.689, 0.51], [7.257, 0.362, 8.202], [9.919, 0.667, 8.514], [4.293, 10.41, 4.357], [4.419, 2.493, 4.379], [9.114, 6.035, 1.379], [1.59, 7.64, 10.228], [5.744, 8.551, 3.639], [4.486, 9.844, 1.675], [8.735, 2.099, 6.696], [3.721, 6.399, 5.018], [6.7, 6.102, 3.573], [7.605, 5.218, 9.62], [3.065, 8.342, 3.335], [7.541, 0.369, 4.767]], "Si": [[1.253, 3.365, 10.084], [1.967, 7.633, 8.649], [7.265, 3.717, 9.954], [8.763, 7.538, 0.879], [9.111, 1.979, 1.094], [3.61, 1.249, 5.136], [4.355, 9.284, 3.193], [3.632, 0.574, 0.774], [4.835, 7.046, 8.691], [2.871, 6.762, 3.747], [5.014, 2.459, 2.821], [7.657, 1.56, 3.738], [0.221, 5.662, 4.955], [8.526, 1.391, 8.185], [1.733, 4.655, 7.46], [7.013, 7.624, 3.212], [9.063, 8.157, 5.381], [7.6, 3.207, 6.262]], "Y": [[7.727, 6.567, 7.987], [3.916, 4.566, 0.766], [0.315, 9.68, 10.192], [4.435, 2.407, 8.409], [0.934, 6.495, 1.529], [8.075, 4.612, 2.801]]}}, "run_times": ["a learned potential's quench at 7 K/ps in LAMMPS, 4 melts to a run, 4 runs (401 atoms): 3,015 to 4,634 s each on 4 vCPUs (AMD EPYC).", "a learned potential's quench of 6 small cells in LAMMPS (79 atoms): 247 s on 4 vCPUs (AMD EPYC).", "r²SCAN relaxation, 6 runs (79 to 82 atoms): 30 to 116 s each on 16 vCPUs (AMD EPYC, Intel Xeon).", "r²SCAN single point, 6 runs (79 to 82 atoms): 6 to 13 s each on 16 vCPUs (AMD EPYC, Intel Xeon).", "HSE06 single point, 6 runs (79 to 82 atoms): 16 to 27 s each on 16 vCPUs (AMD EPYC, Intel Xeon)."]}